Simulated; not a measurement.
{"formula": "Sr2CaPt7Si2", "space_group": "R-3m", "property": "plasma frequency and Fermi velocity", "method": {"name": "r²SCAN", "program": "The DFT code and BoltzTraP2 26.3.1", "known_error": "In our tests on 28 metals, its plasma frequencies missed the measured ones by 13% in the median and were mostly too high, most of all in the magnets Fe and FeSn, at 1.7 and 2.6 times the measured."}, "notes": ["BoltzTraP2 interpolated the bands from 266 irreducible k-points. The sums over the Fermi surface are at 300 K, without spin–orbit coupling. The plasma frequency is Drude's, unscreened. All electrons are taken to have one mean free path λ, which isn't calculated. Correlations that make electrons heavier are left out."], "structure": {"cell": {"a": 5.609, "c": 24.697}, "sites": [["Sr", "6c", 0, 0, 0.1416], ["Ca", "3a", 0, 0, 0], ["Pt", "3b", 0, 0, 0.5], ["Pt", "18h", 0.165, 0.835, 0.4052], ["Si", "6c", 0, 0, 0.3317]], "relaxed_in": "r²SCAN", "starting_structure": "a guess, made by putting other elements into another crystal's structure, and relaxing or resizing it with learned potentials"}, "values": {"plasma_frequency_eV": 4.51, "rms_fermi_velocity_1e5_m_per_s": 6.8, "resistivity_times_mean_free_path_1e-16_ohm_m2": 17.2, "lowest_plasma_frequency_eV": 3.49, "highest_plasma_frequency_eV": 6.06, "resistivity_times_mean_free_path_along_best_axis_1e-16_ohm_m2": 10.2, "resistivity_times_mean_free_path_along_worst_axis_1e-16_ohm_m2": 26.4}, "ground_state": {"method": "r²SCAN", "program": "dft", "energy_above_hull_meV_per_atom": 10, "magnetic_order": "none"}, "notes_on_the_results": {"notes": ["The plasma frequency is 3.49 eV in the ab plane and 6.06 along c, with a root mean square of 4.51. On their own k-mesh, these sums have 0.31 states per eV and atom at the Fermi level.", "The resistivity times λ is 26.4 × 10⁻¹⁶ Ω m² in the ab plane and 10.2 along c, with a harmonic mean of 17.2."]}, "run_times": {"this_property": ["r²SCAN single point with band energies (12 atoms, 196 k-points, bands at 42 k-points): 19 s on 4 vCPUs (AMD EPYC).", "r²SCAN single point with band energies, 4 runs (12 atoms, 196 k-points): from 13 s (bands at 132 k-points) to 24 s (bands at 320 k-points) on 16 vCPUs (AMD EPYC), summing to 78 s.", "BoltzTraP2, band interpolation and Boltzmann transport, 3 runs (12 atoms): from 7 s (9 bands, 42 irreducible k-points) to 11 s (9 bands, 266 irreducible k-points) on 4 vCPUs (AMD EPYC), summing to 27 s.", "Together these used 24 vCPU-minutes."]}}